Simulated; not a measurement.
{"formula": "La2GeO2S3", "space_group": "Pnma", "property": "orbital make-up of the electronic states", "method": {"name": "r²SCAN, with Löwdin's projections of the states", "program": "our DFT code", "known_error": "In our tests on 61 crystals, our DFT code and VASP agreed within 0.05 eV on a centre and 1 point on a share nine times in ten, but another choice of orbitals often changes a share by 10 to 60% of itself, and typically moves a centre by 0.1 eV, or by 0.3 for an early metal's d and 0.7 for a metal's p."}, "notes": ["Our DFT code projects the states on free atoms' orbitals, made orthogonal by Löwdin's method, and our own script averages over energy, so counts and shares are approximate.", "A shell's centre is the mean energy of the middle 80% of its filled states, over all its element's atoms, and its marks are the means around their 10% and 90% points. Its count includes its share of the bonds, so a formally empty shell has one too.", "Energies are from the valence-band top, and states are counted down to −12 eV, or −17 for Ge 4s. A shell may have gaps between its marks, so its centre is a mean and needn't be a level. Weight in a distant band can pull a mark far out, and the centre too.", "The shares of the highest filled and the lowest empty state are means over any states that are degenerate with them. Those within 0.3 eV can differ, since a flatter band nearby can outweigh that state.", "The rest of the states lies in shells that aren't named, such as most elements' outer s, or in no orbital, as between the atoms. Most metals' empty p shells aren't projected on, so their neighbours' counts and shares take in part of that weight.", "The d shell of La is wide enough to take in part of the neighbours' states, so its weight in the filled states can be too high.", "The f shell of La is empty in the free atom, so its count is mixed in from other states, and its weight in the filled states depends much on the projection.", "r²SCAN puts the empty f levels of La too low, so their share of the lowest empty states can be too high.", "The remaining notes are on the crystal's structure and ground state.", "The gap in r²SCAN is typically 20 to 30% too narrow, by our tests."], "caution": "Some of these results are doubtful; see the notes after them.", "values": {"filled_shells": {"La 5d": {"electrons_per_atom": 1.3, "centre_eV": -2.31, "lower_mark_eV": -4.6, "upper_mark_eV": -1.1}, "La 4f": {"electrons_per_atom": 0.2, "centre_eV": -1.44, "lower_mark_eV": -2.7, "upper_mark_eV": -0.5}, "Ge 4s": {"electrons_per_atom": 1.2, "centre_eV": -9.78, "lower_mark_eV": -14.3, "upper_mark_eV": -6.0}, "Ge 4p": {"electrons_per_atom": 1.9, "centre_eV": -5.0, "lower_mark_eV": -11.8, "upper_mark_eV": -2.1}, "O 2p": {"electrons_per_atom": 4.7, "centre_eV": -1.84, "lower_mark_eV": -2.7, "upper_mark_eV": -0.8}, "S 3p": {"electrons_per_atom": 4.5, "centre_eV": -1.95, "lower_mark_eV": -4.7, "upper_mark_eV": -0.4}}, "shares_within_0.3_eV_of_the_valence_band_top_percent": {"S 3p": 75, "O 2p": 19, "La 4f": 2, "La 5d": 1, "the rest": 2}, "shares_within_0.3_eV_of_the_conduction_band_bottom_percent": {"S 3p": 38, "Ge 4s": 28, "Ge 4p": 8, "La 5d": 7, "La 4f": 5, "O 2p": 2, "the rest": 12}, "shares_of_the_highest_filled_state_percent": {"S 3p": 74, "O 2p": 22, "the rest": 3}, "shares_of_the_lowest_empty_state_percent": {"S 3p": 36, "Ge 4s": 27, "Ge 4p": 10, "La 5d": 7, "La 4f": 6, "O 2p": 2, "the rest": 12}}, "structure": {"cell": {"a": 5.839, "b": 18.302, "c": 5.919}, "sites": [["La", "8d", 0.2476, 0.066, 0.0032], ["Ge", "4c", 0.3496, 0.25, 0.4065], ["O", "8d", 0.0012, 0.001, 0.7484], ["S", "4c", 0.2374, 0.25, 0.0401], ["S", "8d", 0.2449, 0.1418, 0.5175]], "relaxed_in": "r²SCAN", "starting_structure": "a guess, made by putting other elements into another crystal's structure, and relaxing or resizing it with learned potentials"}, "ground_state": {"method": "r²SCAN", "program": "our DFT code", "energy_above_hull_meV_per_atom": 0, "magnetic_order": "none"}, "notes_on_the_results": {"notes": ["What a shell has below the lowest energy that is counted, as in the 2s bands of N, O and F, is left out, so its count can be short. That limit may run through a band here, so the marks and centres of Ge 4p may depend on it."]}, "run_times": {"this_property": ["Our DFT code, r²SCAN single point with density of states (32 atoms, 75 k-points, 300-point k-mesh for the density of states): 83 s on 16 vCPUs (AMD EPYC)."]}}